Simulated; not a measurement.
{"property": "binding of a point defect to a dislocation", "host": "Zr", "host_structure": "hcp", "dislocation": "prismatic ⟨a⟩ edge dislocation", "burgers_vector": "1/3⟨11-20⟩, 3.18 Å long", "line": "[0001]", "glide_plane": "{1-100}", "defect": "Sn in place of Zr", "series": ["Substitutes for Zr, and its vacancy, at the prismatic ⟨a⟩ edge dislocation in Zr, by defect", "Sn in place of Zr at the dislocations of Zr, by dislocation", "Substitutional Sn at the prismatic ⟨a⟩ edge dislocation in hcp elements, by host"], "definition": "The defect's energy in the perfect crystal less that at its best place found at the core, each over the same cell without it, so that a positive value means attraction. The defect is defined by the atoms added and removed, and may take any shape.", "cell": "A periodic cell of 648 atoms, 10.2 Å long along the line, has two straight dislocations of opposite sign. Each lies 25 Å from the nearest other, and the cell was strained to cancel its mean normal stresses across the line, which leaves shear stresses of up to 0.1 GPa. Like dislocations repeat every 43 Å on a glide plane, which makes a split or spread core narrower than a lone one. One dislocation takes the defect.", "method": "Plane-wave PAW DFT in our DFT code, at 0 K, with no vibrations or spin–orbit coupling. Every run has a cutoff of 330 eV (the middle of its fade, and below the program's default for many elements) and Gaussian smearing of 0.25 eV. PBEsol relaxed the structures, at its own lattice. The values in r²SCAN and RPBE are single points on those, scaled to each one's own volume. Each supercell's energy follows our DFT code's search for lower electronic states, magnetic ones included. The reference is a perfect supercell of 256 atoms with the same length along the line. Forces are under 0.02 eV/Å, with the atoms over 13 Å across the line from the defect held, on a 1×1×2 k-mesh that is shifted by a quarter step. Half-shifted meshes of 2×2×6 and 3×3×6 in the two cells, run from the same moments with no new search, change PBEsol's binding by +0.02 eV, which is added to each method's value. They also decide between places within 0.08 eV.", "search": "At the core the learned potential PET-MAD made 47 relaxations, from unlike sites and from random leaps. DFT relaxed 4 structures: the lowest of those and some sites picked for their strain or bonding. The perfect crystal was searched likewise, with 1 in DFT.", "known_errors": "This kind of calculation narrowly missed its check against measurements. r²SCAN gave 9 of 13 bindings within a factor of 1.5 (median error 18%), while H in Al, N in Fe, O in Ta and Ag in Al were 36 to 70% too weak. Differences between like cases had 13 of 16 signs right, but a median error of 53%, where 50% was allowed. That covers only the hosts Al, Fe, Ni, Cu, Ag, Ta and W. In a test with embedded-atom potentials, this cell bound a vacancy 27% more strongly in Mg and 57% more strongly in Zr than a cell over twice as wide. In 5 DFT repeats, a line at least half as long again changed the binding by 0.015 eV (3%) on average. In 11 random cases, a search twice as wide and from another seed changed none by over 0.03 eV (3%). On nine bindings in Al, Cu, Mo and W, eight of them in smaller cells, r²SCAN in VASP differed by 0.012 eV (2%) on average, and by at most 0.035 eV (9%). On 27 in Al, Nb and Ta it differed by 0.029 eV (4%) on average, and most for Fe, whose moments differed too: by 0.12 eV (14%) in Ta, and by 0.23 eV in Nb, where our DFT code found no binding. In 58 tests of r²SCAN, PBEsol and RPBE on small cells, these settings gave forces within 0.5% of those at 600 eV with the default cores.", "binding_energy_eV": {"PBEsol": 0.22, "r²SCAN": 0.37, "RPBE": 0.35}, "agreement": "All find attraction. They span 0.15 eV, or 48% of their mean size.", "by_place": {"about": "PBEsol's binding at each unlike place that it relaxed, on the relaxations' mesh, plus the finer meshes' change of the best place's binding. So the other rows can be 0.1 eV off.", "columns": ["x from the core's middle (Å)", "y", "the clean site's volume (% over the crystal's)", "nearest atoms", "binding (eV)"], "rows": [[1.0, -1.4, -4.2, "11 Zr at 2.88–3.24 Å", 0.22], [4.0, -1.3, -3.3, "11 Zr at 2.91–3.24 Å", 0.12], [19.2, 3.0, 0.0, "12 Zr at 3.10–3.20 Å", 0.06, "between the dislocations"], [1.1, 1.5, 9.0, "13 Zr at 3.05–3.42 Å", -0.51]]}, "structures_in_PBEsol": {"about": "Of the main states. Atoms are given in Å from the guest, with z along the line, and at the core y normal to {1-100}. The crystal's nearest neighbours are 3.17 Å apart. A Löwdin charge depends on its basis, and suits only a comparison of the two places.", "clean_core": {"atoms_unlike_the_crystal's_by_common_neighbour_analysis_in_5.12_ang_of_line": {"other": 16}}, "at_the_core": {"ang_from_the_core's_middle": 1.7, "side": "the extra half-plane's (compressed)", "clean_site's_Voronoi_volume_percent_over_the_crystal's": -4.2, "nearest_atoms": "11 Zr at 2.88–3.24 Å", "ang_off_its_site": 0.11, "host_atoms_that_moved_over_0.3_bonds": 0, "Lowdin_charge_e": -0.42, "moment_added_to_the_cell_muB": 0.0, "atoms": ["Sn 0.00 0.00 0.00", "Zr -2.88 -0.10 0.00", "Zr 2.88 -0.06 0.00", "Zr 0.10 2.94 0.00", "Zr 0.02 -1.64 2.53", "Zr 0.02 -1.64 -2.53", "Zr -1.49 -2.84 0.00", "Zr 1.54 -2.81 0.00", "Zr -1.49 1.18 -2.61", "Zr -1.49 1.18 2.61", "Zr 1.47 1.19 2.62", "Zr 1.47 1.19 -2.63", "Zr -3.02 -1.72 2.57", "Zr -3.02 -1.72 -2.58", "Zr 3.04 -1.73 2.58", "Zr 3.04 -1.73 -2.58", "Zr -3.26 2.94 0.00", "Zr 3.47 2.95 0.00"]}, "in_the_perfect_crystal": {"nearest_atoms": "12 Zr at 3.13–3.14 Å", "ang_off_its_site": 0.0, "host_atoms_that_moved_over_0.3_bonds": 0, "Lowdin_charge_e": -0.4, "moment_added_to_the_cell_muB": 0.0, "atoms": ["Sn 0.00 0.00 0.00", "Zr -1.57 -0.90 -2.55", "Zr -1.57 -0.91 2.55", "Zr 1.56 -0.91 2.55", "Zr 0.00 1.81 -2.55", "Zr 1.57 -0.90 -2.55", "Zr 0.00 1.81 2.55", "Zr -1.60 2.71 0.00", "Zr -1.54 -2.74 0.00", "Zr 1.54 -2.74 0.00", "Zr -3.14 0.03 0.00", "Zr 3.14 0.03 0.00", "Zr 1.60 2.71 0.00", "Zr 3.22 1.86 2.59", "Zr 0.00 -3.72 -2.59", "Zr -3.22 1.86 -2.59", "Zr 3.22 1.86 -2.58", "Zr -3.22 1.86 2.59", "Zr 0.00 -3.72 2.59"]}}, "run_times": ["PBEsol relaxation of the host alone in the dipole's cell, with a search for lower electronic states, in our DFT code (648 atoms): 279 s on one H100.", "a search of a defect's sites and shapes, with the learned potential PET-MAD, 2 runs (256 to 648 atoms): 152 to 158 s each on 16 vCPUs (AMD EPYC).", "PBEsol relaxation of the defect in the dipole's cell, with a search for lower electronic states, in our DFT code, 4 runs (648 atoms): 195 to 206 s each on one H100.", "PBEsol single point of the host alone in the dipole's cell, on a finer mesh, in our DFT code (648 atoms): 116 s on one H100.", "PBEsol single point of the defect in the dipole's cell, on a finer mesh, in our DFT code (648 atoms): 102 s on one H100.", "r²SCAN single point of the defect in the dipole's cell, with a search for lower electronic states, in our DFT code (648 atoms): 459 s on one H100.", "r²SCAN single point of the host alone in the dipole's cell, with a search for lower electronic states, in our DFT code (648 atoms): 447 s on one H100.", "RPBE single point of the defect in the dipole's cell, with a search for lower electronic states, in our DFT code (648 atoms): 182 s on one H100.", "RPBE single point of the host alone in the dipole's cell, with a search for lower electronic states, in our DFT code (648 atoms): 210 s on one H100.", "PBEsol relaxation of the host alone in the perfect supercell, with a search for lower electronic states, in our DFT code (256 atoms): 39 s on one H100.", "PBEsol relaxation of the defect in the perfect supercell, with a search for lower electronic states, in our DFT code (256 atoms): 41 s on one H100.", "PBEsol single point of the host alone in the perfect supercell, on a finer mesh, in our DFT code (256 atoms): 26 s on one H100.", "PBEsol single point of the defect in the perfect supercell, on a finer mesh, in our DFT code (256 atoms): 40 s on one H100.", "r²SCAN single point of the defect in the perfect supercell, with a search for lower electronic states, in our DFT code (256 atoms): 79 s on one H100.", "r²SCAN single point of the host alone in the perfect supercell, with a search for lower electronic states, in our DFT code (256 atoms): 64 s on one H100.", "RPBE single point of the defect in the perfect supercell, with a search for lower electronic states, in our DFT code (256 atoms): 52 s on one H100.", "RPBE single point of the host alone in the perfect supercell, with a search for lower electronic states, in our DFT code (256 atoms): 40 s on one H100."]}